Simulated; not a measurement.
{"material": "R-3c Ga₂O₃(0001) on P-3c1 Mg₄Ta₂O₉(0001)", "family": "junctions of semiconductors and insulators", "design": {"substrate": "Mg4Ta2O9", "film": "Ga2O3 R-3c", "fit": 1}, "method": "One abrupt interface between two stoichiometric slabs in vacuum, at 0 K, with the film strained to the substrate. Indices are on the axes of each space group's standard setting. Each crystal was relaxed beforehand in r²SCAN+rVV10 in VASP. The learned potential PET-MAD ranked its faces and endings, and with D3 chose the arrangement, and but for magnetic metals and some other magnets set the film's thinning and inner displacements and each slab's far face, which DFT holds as they are. r²SCAN+rVV10 in our DFT code (PAW, 480 eV, dipole correction) relaxed up to 6 Å on each side of the interface, and the same atoms of each slab alone, for up to three pairs of endings. The values are those of the pair with the highest work of separation less the cost of its two cuts, which is the potential's less what the bare slabs gain in DFT. Band edges are those of the unstrained bulk crystals in HSE06, plus any spin–orbit shift from r²SCAN in VASP, lined up by the atoms' potentials in each slab's middle, and followed to the interface along any field there.", "check_against_measurements": {"summary": "The valence offsets were compared with published measurements on 103 pairs, whatever face was measured, and the conduction offsets on 40, many of them derived from measured gaps. They were 0.91 and 0.93 eV off (root mean square). Half of the valence offsets were within 0.38 eV, but 19 missed by over 1 eV, and the worst by 3.9 eV. Sorted afterwards, those with a face that is said to be made neutral by a partly filled plane, or with a warning of a field, did no better than predicting no change, and those with a gap of over 6 eV were about 1.2 eV off. The work and the dipole are unchecked. About a fifth of the library was added after this comparison: most of its magnets, ordered alloys and semimetals, every crystal of over 24 atoms, and those with Pr, Nd or a noble gas.", "properties": {"valence offset": {"bar": "missed, with a mean error in a change of 0.92 eV, against a bar of 0.35 and 1.76 for predicting no change", "least_change_taken_as_resolved": "0.95 eV"}, "conduction offset": {"bar": "missed, with a mean error in a change of 0.70 eV, against a bar of 0.35 and 1.42 for predicting no change", "least_change_taken_as_resolved": "0.95 eV"}}}, "known_limit": "Our DFT code often warns that a k-mesh, which is shifted off Γ, lacks the crystal's symmetry. For 107 bulk crystals with that warning, the HSE06 gaps were within 0.1 eV of VASP's. Its effect on the slabs is untested.", "warnings": ["Only those faces of Mg₄Ta₂O₉ that have small cells were tried, so it may have one of lower energy.", "Nothing tests how far the two crystals would react in time, or whether this interface could be grown. Other faces, endings or oxygen contents can give very different values."], "substrate": {"formula": "Mg4Ta2O9", "space_group": "P-3c1", "lattice_lengths_A": [5.135, 5.135, 13.96], "face": "(0001)", "cells_in_the_ending": 1, "outer_planes_before_relaxing": "Mg, O₃ at 1.0 Å, Ta at 1.8 Å, Mg at 2.4 Å", "on_the_relaxed_bare_face": "each element's outermost atom lies at a depth of 0.0 Å for Mg, 0.3 Å for O and 1.2 Å for Ta", "hse06_gap_eV": 5.89, "r2scan_rvv10_gap_without_spin_orbit_coupling_eV": 4.82, "spin_orbit_coupling_included": true, "bare_ionisation_energy_eV": 6.44, "bare_electron_affinity_eV": 0.55}, "film": {"formula": "Ga2O3", "space_group": "R-3c", "lattice_lengths_A": [4.985, 4.985, 13.421], "face": "(0001)", "cells_in_the_ending": 1, "outer_planes_before_relaxing": "Ga, O₃ at 0.8 Å, Ga at 1.6 Å, Ga at 2.2 Å", "on_the_relaxed_bare_face": "each element's outermost atom lies at a depth of 0.0 Å for Ga and 0.0 Å for O", "note": "The lattice lengths are the unstrained crystal's, and the bare levels the strained film's.", "hse06_gap_eV": 4.63, "r2scan_rvv10_gap_without_spin_orbit_coupling_eV": 3.53, "spin_orbit_coupling_included": true, "bare_ionisation_energy_eV": 8.22, "bare_electron_affinity_eV": 3.59}, "fit": "1 cell of Ga₂O₃(0001) on 1 of Mg₄Ta₂O₉(0001), with [11-20] along [11-20], in 22.8 Å² and 85 atoms; the film is strained by +3.0% and +3.0% in the plane and −1.9% along its normal", "values": {"valence_offset_eV": 0.53, "conduction_offset_eV": -0.73, "work_of_separation_J_per_m2": 2.49, "shortest_distance_across_A": 2.1, "interface_dipole_eV": 2.31, "alignment": "straddling (type I), with the lower conduction edge in Ga₂O₃ and the higher valence edge in Ga₂O₃"}, "standard_errors": {}, "definitions": {"valence_offset_eV": "The film's valence edge less the substrate's.", "conduction_offset_eV": "The film's conduction edge less the substrate's.", "work_of_separation_J_per_m2": "The energy to part the interface into two relaxed slabs, with the film still strained.", "shortest_distance_across_A": "The shortest distance between an atom of the substrate and one of the film.", "interface_dipole_eV": "How far joining raises the film's levels against the substrate's, from where a common vacuum level puts them."}, "search": ["the learned potential PET-MAD, with D3's dispersion, relaxed 32 placings, and has a work of separation of 2.52 J/m² for this one", "Mg₄Ta₂O₉ ends, before relaxing and in one cell of its face, in Mg, O₃ at 1.0 Å, Ta at 1.8 Å, Mg at 2.4 Å", "Ga₂O₃ ends, before relaxing and in one cell of its face, in Ga, O₃ at 0.8 Å, Ga at 1.6 Å, Ga at 2.2 Å"], "other_endings": [], "bonding": "shortest distance across 2.10 Å (O–Mg, the film's atom first); contacts within 1.17 times their covalent radii and 0.7 Å of both atoms' shortest: O–Mg 13.1 per nm² at 2.10 Å, Ga–Mg 4.4 per nm² at 2.76 Å", "structure": {"cell_A": [[5.135, 0.0, 0.0], [-2.568, 4.447, 0.0], [0.0, 0.0, 50.4]], "symbols": "Mg O O O Ta Mg O O O Mg Ta O O O Mg Mg O O O Ta Mg O O O Mg Ta O O O Mg Mg O O O Ta Mg O O O Mg Ta O O O Mg Ga O O O Ga Ga O O O Ga Ga O O O Ga Ga O O O Ga Ga O O O Ga Ga O O O Ga Ga O O O Ga Ga O O O Ga", "substrate_atoms": 45, "positions_from_the_learned_potential_A": [[-0.0, 2.96, 6.87], [4.19, 1.39, 7.26], [1.68, 0.12, 7.26], [1.84, 2.93, 7.26], [2.57, 4.44, 8.09], [2.57, 1.48, 8.62], [3.32, 3.15, 9.58], [0.75, 1.3, 9.58], [1.07, 4.44, 9.58], [-0.0, 2.96, 10.44], [-2.57, 4.45, 11.07], [1.6, 3.02, 11.89], [-0.85, 4.32, 11.89], [-0.75, 1.55, 11.89], [2.57, 1.48, 12.84], [0.0, 2.96, 13.29], [0.97, 1.42, 14.25], [3.42, 0.13, 14.25], [3.32, 2.9, 14.25], [0.0, 0.0, 15.06], [2.57, 1.48, 15.73], [-0.74, 1.29, 16.56], [1.82, 3.16, 16.56], [1.49, 0.0, 16.56], [0.0, 2.96, 17.39], [0.0, 0.0, 18.06], [-1.6, 3.02, 18.87], [0.85, 4.32, 18.87], [0.75, 1.55, 18.87], [2.57, 1.48, 19.82], [0.0, 2.96, 20.27], [4.17, 1.42, 21.23], [1.72, 0.13, 21.23], [1.82, 2.9, 21.23], [2.57, 4.45, 22.04], [2.57, 1.48, 22.7], [3.3, 3.16, 23.53], [0.74, 1.28, 23.53], [3.65, 0.0, 23.53], [-0.0, 2.97, 24.38], [-0.0, 0.0, 25.04], [1.57, 3.04, 25.83], [-0.85, 4.29, 25.83], [-0.72, 1.57, 25.83], [2.56, 1.49, 26.75], [-0.01, 2.97, 43.53], [4.28, 1.39, 43.46], [1.78, 3.03, 43.46], [1.61, 0.05, 43.46], [2.56, 1.49, 42.63], [5.13, 0.01, 42.26], [3.35, 0.11, 41.28], [3.35, 2.86, 41.28], [0.98, 1.49, 41.28], [-0.01, 2.97, 40.44], [2.56, 1.49, 39.87], [-0.78, 4.32, 39.07], [-0.79, 1.62, 39.07], [1.55, 2.97, 39.07], [5.13, 0.01, 38.28], [-0.01, 2.97, 37.66], [3.34, 3.1, 36.87], [0.77, 1.35, 36.87], [3.57, 0.01, 36.88], [2.56, 1.49, 36.09], [5.13, 0.01, 35.47], [1.78, 2.84, 34.68], [1.78, 0.14, 34.68], [4.12, 1.49, 34.68], [-0.01, 2.97, 33.89], [2.56, 1.49, 33.27], [0.77, 1.62, 32.48], [0.77, 4.32, 32.48], [-1.56, 2.97, 32.48], [5.13, 0.0, 31.72], [-0.01, 2.97, 31.08], [4.34, 1.35, 30.3], [1.79, 3.1, 30.3], [1.55, 0.01, 30.29], [2.56, 1.49, 29.51], [5.13, 0.01, 28.91], [3.36, 0.11, 28.1], [3.36, 2.86, 28.1], [0.97, 1.49, 28.1], [-0.01, 2.97, 27.42]], "relaxed_positions_A": [[-0.0, 2.96, 6.87], [4.19, 1.39, 7.26], [1.68, 0.12, 7.26], [1.84, 2.93, 7.26], [2.57, 4.44, 8.09], [2.57, 1.48, 8.62], [3.32, 3.15, 9.58], [0.75, 1.3, 9.58], [1.07, 4.44, 9.58], [-0.0, 2.96, 10.44], [-2.57, 4.45, 11.07], [1.6, 3.02, 11.89], [-0.85, 4.32, 11.89], [-0.75, 1.55, 11.89], [2.57, 1.48, 12.84], [0.0, 2.96, 13.29], [0.97, 1.42, 14.25], [3.42, 0.13, 14.25], [3.32, 2.9, 14.25], [0.0, 0.0, 15.06], [2.57, 1.48, 15.73], [-0.74, 1.29, 16.56], [1.82, 3.16, 16.56], [1.49, 0.0, 16.56], [0.0, 2.96, 17.39], [0.0, 0.0, 18.06], [-1.6, 3.02, 18.87], [0.85, 4.32, 18.87], [0.75, 1.55, 18.87], [2.57, 1.48, 19.82], [0.0, 2.96, 20.27], [4.17, 1.42, 21.23], [1.72, 0.13, 21.23], [1.82, 2.9, 21.23], [2.57, 4.45, 22.04], [2.57, 1.48, 22.7], [3.3, 3.16, 23.54], [0.75, 1.28, 23.54], [3.65, 0.01, 23.54], [-0.0, 2.97, 24.38], [-0.0, 0.0, 25.05], [1.57, 3.04, 25.84], [-0.85, 4.28, 25.85], [-0.72, 1.57, 25.85], [2.56, 1.48, 26.75], [-0.01, 2.97, 43.51], [4.28, 1.39, 43.44], [1.79, 3.03, 43.44], [1.61, 0.04, 43.44], [2.56, 1.49, 42.62], [5.13, 0.0, 42.24], [3.35, 0.11, 41.26], [3.36, 2.86, 41.26], [0.98, 1.49, 41.26], [-0.01, 2.97, 40.43], [2.56, 1.49, 39.85], [-0.78, 4.32, 39.05], [-0.78, 1.62, 39.05], [1.55, 2.97, 39.05], [5.13, 0.0, 38.26], [-0.0, 2.97, 37.65], [3.34, 3.1, 36.86], [0.78, 1.35, 36.86], [3.57, 0.01, 36.86], [2.56, 1.49, 36.07], [5.13, 0.0, 35.45], [1.78, 2.84, 34.66], [1.78, 0.14, 34.67], [4.12, 1.49, 34.66], [-0.0, 2.97, 33.88], [2.56, 1.49, 33.26], [0.77, 1.62, 32.48], [0.77, 4.32, 32.48], [-1.56, 2.97, 32.48], [5.13, 0.0, 31.72], [-0.0, 2.97, 31.07], [4.34, 1.35, 30.3], [1.79, 3.1, 30.3], [1.56, 0.01, 30.3], [2.56, 1.49, 29.51], [5.13, 0.0, 28.91], [3.35, 0.11, 28.12], [3.36, 2.86, 28.12], [0.97, 1.49, 28.12], [-0.0, 2.97, 27.41]], "largest_force_eV_per_A": 0.06}, "run_times": ["structure search with the learned potential PET-MAD and D3 (85 atoms): 153 s on 16 vCPUs (Intel Xeon).", "r²SCAN+rVV10 potentials and edges of a bulk crystal in our DFT code, 2 runs (10 to 30 atoms): 5 to 8 s each on 16 vCPUs (AMD EPYC).", "HSE06 band edges of a bulk crystal in our DFT code (30 atoms): 26 s on 60 vCPUs (AMD EPYC).", "HSE06 band edges of a bulk crystal in our DFT code (10 atoms): 7 s on 16 vCPUs (AMD EPYC).", "r²SCAN+rVV10 relaxation of a slab in our DFT code, 3 runs (40 to 85 atoms): 28 to 158 s each on 16 vCPUs (AMD EPYC).", "r²SCAN+rVV10 single point of a slab in our DFT code, 3 runs (40 to 85 atoms): 40 to 72 s each on 16 vCPUs (AMD EPYC, Intel Xeon)."]}